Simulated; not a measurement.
{"series": "Adsorption of NHx on Cu(100), with half a layer of Cl in fourfold hollows (c(2×2))", "what_changes": "the number of H", "about": "These values are gathered from the members' own records, and the series may have further members that aren't given here. A pair of members is compared in the methods that have both. The methods disagree on it if two put it in opposite orders, each by more than any stated margin, and it's otherwise too close to tell if one is within that margin. Signs are counted likewise. A percentage is null where the mean size is within the margin. Agreement between methods doesn't show that they're right.", "quantities": [{"quantity": "adsorption energy, in eV", "methods_and_checks": ["Plane-wave PAW DFT, with one adsorbate in a periodic slab's cell. A learned potential proposed the poses, r²SCAN+rVV10 relaxed the best, and the other functionals took its lowest structure, which they relaxed again on metals and left as it was elsewhere, so another form may be lower in them. Each value is for the lowest structure found in which the adsorbate stays whole, counted from the clean slab and the free adsorbate, and is negative for binding. A member that reacted in every start, or in effect in its lowest structure, is missing. Reactions weren't searched for and no barrier was calculated, so a member with no remark on a lower product may be only metastable too. Members can also differ in their cell, as each one's coverage shows, and unlike surfaces in their slab's thickness and in how fully they're ended."], "members": [{"member": "N", "note": "1.0 per nm²; N bonded to the surface's Cu at 1.89 Å, reaching below the outermost atoms; its class is unchecked against measurements", "r²SCAN+rVV10": -2.95, "rev-vdW-DF2": -3.32, "vdW-DF2": -3.07, "RPBE": -2.84}, {"member": "NH2", "note": "1.0 per nm²; N bonded to the surface's Cu at 1.93 Å, hydrogen-bonded, with 2 Cu–Cl bonds of the slab opened; its class is unchecked against measurements", "r²SCAN+rVV10": -1.12, "rev-vdW-DF2": -1.4, "RPBE": -0.81}, {"member": "NH3", "note": "1.0 per nm²; no bond to the surface; its class is unchecked against measurements", "r²SCAN+rVV10": -0.17, "rev-vdW-DF2": -0.15, "vdW-DF2": -0.19}], "agreement": {"margin": 0.05, "all methods": {"on_each_member's_sign": {"agree": 3, "disagree": 0}, "on_each_pair's_order": {"agree": 3, "disagree": 0}}, "rev-vdW-DF2 against r²SCAN+rVV10": {"on_each_member's_sign": {"agree": 3, "disagree": 0}, "on_each_pair's_order": {"agree": 3, "disagree": 0}, "mean_difference": -0.21, "mean_absolute_difference_as_percent_of_the_mean_size": 15.8, "mean_absolute_difference_in_changes_between_members_as_percent_of_their_mean_size": 14.0}, "vdW-DF2 against r²SCAN+rVV10": {"on_each_member's_sign": {"agree": 2, "disagree": 0}, "on_each_pair's_order": {"agree": 1, "disagree": 0}, "mean_difference": -0.07, "mean_absolute_difference_as_percent_of_the_mean_size": 4.5, "mean_absolute_difference_in_changes_between_members_as_percent_of_their_mean_size": 3.6}, "RPBE against r²SCAN+rVV10": {"on_each_member's_sign": {"agree": 2, "disagree": 0}, "on_each_pair's_order": {"agree": 1, "disagree": 0}, "mean_difference": 0.21, "mean_absolute_difference_as_percent_of_the_mean_size": 10.3, "mean_absolute_difference_in_changes_between_members_as_percent_of_their_mean_size": 10.9}}}]}